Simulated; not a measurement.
{"series": "The ideal strength of wurtzite GaN in shear on (1 0 -1 0) along [-1 2 -1 0], by its share of In on Ga sites", "what_changes": "the guest's share, in an ordered cell", "about": "These values are gathered from the members' own records, and the series may have further members that aren't given here. A pair of members is compared in the methods that have both. The methods disagree on it if two put it in opposite orders, each by more than any stated margin, and it's otherwise too close to tell if one is within that margin. Signs are counted likewise. A percentage is null where the mean size is within the margin. Agreement between methods doesn't show that they're right.", "quantities": [{"quantity": "the peak stress, in GPa", "methods_and_checks": ["The ideal strength is the first peak of the true stress against the engineering strain, along a path that keeps the cell's periodicity and the symmetry that the load leaves. It is an upper bound for a crystal with no defects, and real ones usually fail far below it. But where a guest's first peak comes at under 65% of the strain of the pure host's, its path is followed on, and a clearly higher peak is given in its place, unless the cell keeps a strain of over 5% along the load, or a change in energy of over 0.2 eV, once it's unloaded from there. Each functional followed its own path in VASP 6.6.1 (a patched build), but any value of HSE06's is an estimate from a single point. Earlier instabilities were tested only in the pure host. Values of this sort haven't been checked against measurements."], "members": [{"member": "1 of 6 Ga sites", "r2SCAN": 17.7, "PBEsol": 16.5, "RPBE": 16.1, "HSE06": 18.2}, {"member": "1 of 4 Ga sites", "r2SCAN": 15.8, "PBEsol": 14.9, "RPBE": 14.5, "HSE06": 16.4}, {"member": "1 of 2 Ga sites", "r2SCAN": 12.3, "PBEsol": 11.8, "RPBE": 11.5, "HSE06": 13.0}], "agreement": {"margin": 0.2, "all methods": {"on_each_member's_sign": {"agree": 3, "disagree": 0}, "on_each_pair's_order": {"agree": 3, "disagree": 0}}, "PBEsol against r2SCAN": {"on_each_member's_sign": {"agree": 3, "disagree": 0}, "on_each_pair's_order": {"agree": 3, "disagree": 0}, "mean_difference": -0.867, "mean_absolute_difference_as_percent_of_the_mean_size": 5.7, "mean_absolute_difference_in_changes_between_members_as_percent_of_their_mean_size": 13.0}, "RPBE against r2SCAN": {"on_each_member's_sign": {"agree": 3, "disagree": 0}, "on_each_pair's_order": {"agree": 3, "disagree": 0}, "mean_difference": -1.23, "mean_absolute_difference_as_percent_of_the_mean_size": 8.1, "mean_absolute_difference_in_changes_between_members_as_percent_of_their_mean_size": 14.8}, "HSE06 against r2SCAN": {"on_each_member's_sign": {"agree": 3, "disagree": 0}, "on_each_pair's_order": {"agree": 3, "disagree": 0}, "mean_difference": 0.6, "mean_absolute_difference_as_percent_of_the_mean_size": 3.9, "mean_absolute_difference_in_changes_between_members_as_percent_of_their_mean_size": 3.7}}}, {"quantity": "the peak stress's change from the pure host's, in per cent", "methods_and_checks": ["The ideal strength is the first peak of the true stress against the engineering strain, along a path that keeps the cell's periodicity and the symmetry that the load leaves. It is an upper bound for a crystal with no defects, and real ones usually fail far below it. But where a guest's first peak comes at under 65% of the strain of the pure host's, its path is followed on, and a clearly higher peak is given in its place, unless the cell keeps a strain of over 5% along the load, or a change in energy of over 0.2 eV, once it's unloaded from there. Each functional followed its own path in VASP 6.6.1 (a patched build), but any value of HSE06's is an estimate from a single point. Earlier instabilities were tested only in the pure host. Values of this sort haven't been checked against measurements."], "members": [{"member": "1 of 6 Ga sites", "r2SCAN": -14.2, "PBEsol": -13.8, "RPBE": -13.5}, {"member": "1 of 4 Ga sites", "r2SCAN": -23.4, "PBEsol": -22.1, "RPBE": -21.8}, {"member": "1 of 2 Ga sites", "r2SCAN": -40.3, "PBEsol": -38.6, "RPBE": -38.2}], "agreement": {"margin": 2.0, "all methods": {"on_each_member's_sign": {"agree": 3, "disagree": 0}, "on_each_pair's_order": {"agree": 3, "disagree": 0}}, "PBEsol against r2SCAN": {"on_each_member's_sign": {"agree": 3, "disagree": 0}, "on_each_pair's_order": {"agree": 3, "disagree": 0}, "mean_difference": 1.13, "mean_absolute_difference_as_percent_of_the_mean_size": 4.4, "mean_absolute_difference_in_changes_between_members_as_percent_of_their_mean_size": 5.0}, "RPBE against r2SCAN": {"on_each_member's_sign": {"agree": 3, "disagree": 0}, "on_each_pair's_order": {"agree": 3, "disagree": 0}, "mean_difference": 1.47, "mean_absolute_difference_as_percent_of_the_mean_size": 5.6, "mean_absolute_difference_in_changes_between_members_as_percent_of_their_mean_size": 5.4}}}]}